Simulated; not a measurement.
{"formula": "Rb2Si3B2O10", "space_group": "Fdd2", "property": "relaxed structure and formation energy", "method": {"name": "r²SCAN", "program": "dft", "known_error": "On oxides and halides in our tests, it missed measured formation enthalpies by 0.07 eV per atom and volumes by 1% on average. Its competing phases and elements may have used any of our builds. Put on one zero, their energies agreed within 0.13 meV per atom in nine of ten, but about one magnetic run in fifty ended in another state."}, "notes": ["A learned potential took the relaxation's first steps, and DFT finished it. No distortion of lower symmetry was looked for, except any that an order of spins or orbitals brings, so the crystal may be unstable against one.", "The hull is built from a list of measured and predicted phases of these elements, in the same method. Most of those were relaxed by a learned potential and then loosely by DFT, which in a few left the potential's cell as it was.", "A label such as Si1 counts that element's sites, in the structure's order.", "The formation energy is relative to bcc Rb, diamond Si, α-rhombohedral B and O₂ molecules.", "Our list of phases has no other structure of this formula, so none was compared.", "The gap in r²SCAN is typically 20 to 30% too narrow, by our tests."], "values": {"formation_energy_eV_per_atom": -2.808, "energy_above_hull_meV_per_atom": 0, "cohesive_energy_eV_per_atom": 6.12, "band_gap_eV": 6.22, "gap_is_direct": true, "least_direct_gap_eV": 6.22, "density_g_per_cm3": 3.28, "volume_Å3_per_atom": 13.02, "magnetic_order": "none", "dimensions_of_bonding": 3, "is_polar": true, "nearest_neighbours_Å": {"B–O": 1.46, "Si–O": 1.6, "Rb–O": 2.98}, "neighbours": {"Rb": "12 O at 2.98 to 3.63 Å and 4 Si at 3.57 to 3.66 Å [1 more O at 3.94 Å]", "Si1 and Si2": "4 O at 1.60 to 1.65 Å [SiO₄ tetrahedron, angles 106 to 113°]", "B": "4 O (1 at 1.46, 2 at 1.47 and 1 at 1.49 Å)", "O1": "1 B at 1.46 Å, 1 Si at 1.62 Å (B–O–Si 134°) and 1 Rb at 3.27 Å", "O2": "2 Si at 1.63 and 1.65 Å (134° apart) and 2 Rb at 2.98 and 3.09 Å", "O3": "1 B at 1.47 Å, 1 Si at 1.60 Å (B–O–Si 132°) and 2 Rb at 3.01 and 3.05 Å", "O4": "1 B at 1.47 Å, 1 Si at 1.62 Å (B–O–Si 127°) and 3 Rb (1 at 2.99, 1 at 3.09 and 1 at 3.10 Å)", "O5": "1 B at 1.49 Å, 1 Si at 1.63 Å (B–O–Si 127°) and 3 Rb (1 at 3.17, 1 at 3.49 and 1 at 3.56 Å)"}, "shortest_distances_of_other_pairs_Å": {"Si–Si": 3.02, "Rb–B": 3.48, "Rb–Rb": 3.88}, "lowest_mixture_of_other_formulas": [{"formula": "RbSi2BO6", "space_group": "P2_12_12_1", "share_of_atoms": 0.672, "formation_energy_eV_per_atom": -2.844, "structure_is_by_analogy": true}, {"formula": "Rb4Si3B6O17", "space_group": "Cc", "share_of_atoms": 0.252, "formation_energy_eV_per_atom": -2.704, "structure_is_by_analogy": true}, {"formula": "Rb2Si2O5", "space_group": "P2_1/c", "share_of_atoms": 0.076, "formation_energy_eV_per_atom": -2.729, "structure_is_by_analogy": true}], "energy_above_that_mixture_meV_per_atom": -7}, "structure": {"cell": {"a": 16.408, "b": 17.732, "c": 6.085}, "sites": [["Rb", "16b", 0.0447, 0.196, 0], ["Si", "8a", 0, 0, 0.8996], ["Si", "16b", 0.0475, 0.086, 0.491], ["B", "16b", 0.0953, 0.4571, 0.7623], ["O", "16b", 0.0482, 0.417, 0.9297], ["O", "16b", 0.0571, 0.0531, 0.743], ["O", "16b", 0.0579, 0.4468, 0.5443], ["O", "16b", 0.0721, 0.1746, 0.4993], ["O", "16b", 0.104, 0.038, 0.322]], "relaxed_in": "r²SCAN", "before_relaxation": {"source": "a guess, made by putting other elements into another crystal's structure, and relaxing or resizing it with learned potentials", "space_group": "Fdd2", "cell": {"a": 16.435, "b": 17.711, "c": 6.076}, "sites": [["Rb", "16b", 0.0441, 0.1957, 0], ["Si", "8a", 0, 0, 0.8981], ["Si", "16b", 0.0475, 0.0861, 0.4893], ["B", "16b", 0.0952, 0.4572, 0.7606], ["O", "16b", 0.0483, 0.4171, 0.9285], ["O", "16b", 0.0574, 0.0529, 0.7414], ["O", "16b", 0.0577, 0.4465, 0.5423], ["O", "16b", 0.0721, 0.1749, 0.498], ["O", "16b", 0.1037, 0.0382, 0.3195]]}}, "notes_on_the_results": {"notes": ["Through its 4 O, Si1 shares corners with 2 Si (Si–O–Si 134°) and 2 B. Through its 4 O, Si2 shares corners with 1 Si (Si–O–Si 134°) and 3 B. Through its 4 O, B shares corners with 4 Si. That count leaves out Rb.", "The relaxed crystal is itself among the listed phases, one built by analogy with a form of Rb₂Al₂Si₃O₁₀.", "No moments survive from a start with parallel spins.", "The band gap is direct, at Γ."]}, "run_times": {"relaxation_and_ground_state": ["The learned potential PET-MAD, first guess at the structure, which DFT may not use (34 atoms): 13 s on 4 vCPUs (Intel Xeon).", "r²SCAN single point (34 atoms, 24 k-points, spin-polarised): 77 s on 4 vCPUs (Intel Xeon).", "r²SCAN single point (34 atoms, 81 k-points): 28 s on 16 vCPUs (Intel Xeon).", "r²SCAN relaxation (34 atoms, 24 k-points, 5 steps): 17 s on 16 vCPUs (Intel Xeon).", "r²SCAN single point with band energies (34 atoms, 24 k-points, bands at 45 k-points): 36 s on 16 vCPUs (Intel Xeon).", "r²SCAN single point with band energies (34 atoms, 24 k-points, bands at 4 k-points): 42 s on 4 vCPUs (Intel Xeon).", "Together these used 30 vCPU-minutes."]}}